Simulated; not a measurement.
{"step": "MoO2Cl2* + SiH3* → MoO2Cl* + SiH3Cl*", "face": "Mo₅Si₃(110)", "method": "r²SCAN+rVV10 single points in two plane-wave PAW programs, our DFT code and VASP 6.6.1 (at 600 eV, mostly on its GW or hard potentials, with real-space projectors and from a rough start in RPBE), on a saddle and the minima on its two sides, as rev-vdW-DF2 made them from a learned potential's path. They share the slab of 54 atoms, the k-mesh and the smearing. Both values are without spin, so that they can be compared. rev-vdW-DF2 found no moment at the saddle, though r²SCAN may have a lower, magnetic state. The minima needn't be the lowest states of the reactants and products, and a star marks what is adsorbed. This tests the programs, and says nothing of the functional's own error.", "bonded": {"before": "Mo to 2 Mo and 2 Si; Cl to 1 Si; O to 1 Mo; O to 1 Si; Si to 2 Mo and 1 Si; H to 1 Mo (×2)", "top": "Mo to 2 Mo and 2 Si; Cl to 1 Si; O to 1 Mo; O to 1 Si; Si to 2 Mo and 1 Si; H to 1 Mo (×2)", "after": "Mo to 2 Mo and 2 Si; O to 1 Mo; O to 1 Si; Si to 2 Mo; H to 1 Mo; H to 1 Mo and 1 Si"}, "top_above_the_minimum_before_it_eV": {"our DFT code": 0.398, "VASP": 0.412, "difference": "0.014 eV, 3.5% of their mean size"}, "top_above_the_minimum_after_it_eV": {"our DFT code": 0.597, "VASP": 0.617, "difference": "0.020 eV, 3.3% of their mean size"}, "run_times": ["r²SCAN+rVV10 single point on a slab in our DFT code, with a search for lower electronic states, 3 runs (63 atoms): 85 to 225 s each on 16 vCPUs (AMD EPYC, Intel Xeon)."]}